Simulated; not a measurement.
{"formula": "Sr3GeO", "space_group": "Imma", "property": "band gap", "method": {"name": "HSE06, without phonons or spin–orbit coupling, but for the values that name the coupling", "program": "dft"}, "notes": ["The remaining notes are on the crystal's structure and ground state.", "A measured crystal that otherwise matches it is reported with a distortion to a lower symmetry, which the calculated one lacks."], "values": {"band_gap_eV": 0.59, "gap_type": "direct", "valence_top_at": "Γ", "conduction_bottom_at": "Γ", "least_direct_gap_eV": 0.59, "band_gap_with_spin_orbit_eV": 0.56}, "structure": {"cell": {"a": 7.086, "b": 10.046, "c": 7.129}, "sites": [["Sr", "4e", 0, 0.25, 0.061], ["Sr", "8g", 0.25, 0.5316, 0.25], ["Ge", "4e", 0, 0.25, 0.5044], ["O", "4a", 0, 0, 0]], "relaxed_in": "r²SCAN+rVV10", "starting_structure": "a guess, made by putting other elements into another crystal's structure, and relaxing or resizing it with learned potentials"}, "ground_state": {"method": "r²SCAN+rVV10", "program": "dft", "energy_above_hull_meV_per_atom": 0, "band_gap_eV": 0.4, "magnetic_order": "none"}, "notes_on_the_results": {"notes": ["The gap with spin–orbit coupling is HSE06's, less the 0.03 eV that the coupling takes from the gap in r²SCAN on this structure."], "on_the_method": {"known_error": "In our tests on 27 semiconductors to which it gave under 1 eV, HSE06 missed the measured gap by 0.2 eV on average."}}, "run_times": {"this_property": ["HSE06 single point (10 atoms, 4×4×4 k-mesh): 13 s on 16 vCPUs (AMD EPYC).", "r²SCAN single point, 2 runs (10 atoms): 5 s (48 k-points) and 22 s (144 k-points) on 4 vCPUs.", "r²SCAN single point with band energies (10 atoms, 108 k-points, bands at 98 k-points): 10 s on 16 vCPUs (AMD EPYC).", "r²SCAN single point with band energies (10 atoms, 108 k-points, bands at 5 k-points): 16 s on 4 vCPUs (Intel Xeon).", "r²SCAN+SOC single point with band energies (10 atoms, 4×4×4 k-mesh, with a search for the band edges over many further k-points): 11 s on 16 vCPUs (AMD EPYC).", "Together these used 12 vCPU-minutes.", "Of these, the runs added for a study of the band edges with spin–orbit coupling (methods run: r²SCAN, r²SCAN+SOC) used 8.5 vCPU-minutes.", "A calculation may also rest on runs that weren't added for it."]}}